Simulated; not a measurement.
{"formula": "Mn3Cr9S16", "space_group": "R3m", "property": "orbital make-up of the electronic states", "method": {"name": "r²SCAN, with Löwdin's projections of the states", "program": "our DFT code", "known_error": "In our tests on 61 crystals, our DFT code and VASP agreed within 0.05 eV on a centre and 1 point on a share nine times in ten, but another choice of orbitals often changes a share by 10 to 60% of itself, and typically moves a centre by 0.1 eV, or by 0.3 for an early metal's d and 0.7 for a metal's p."}, "notes": ["Our DFT code projects the states on free atoms' orbitals, made orthogonal by Löwdin's method, and our own script averages over energy, so counts and shares are approximate.", "A shell's centre is the mean energy of the middle 80% of its filled states, over all its element's atoms, and its marks are the means around their 10% and 90% points. Its count includes its share of the bonds, so a formally empty shell has one too.", "Energies are from the Fermi level, and states are counted down to −12 eV, or −17 for Cr 3d and S 3p. A shell may have gaps between its marks, so its centre is a mean and needn't be a level. Weight in a distant band can pull a mark far out, and the centre too.", "Densities of states are of both spins, and are converged to about 5%, except beside narrow peaks and in dips. Those at the Fermi level are averaged over about 0.1 eV, so beside a steep edge they take in its tail.", "The rest of the states lies in shells that aren't named, such as most elements' outer s, or in no orbital, as between the atoms. Most metals' empty p shells aren't projected on, so their neighbours' counts and shares take in part of that weight.", "The remaining notes are on the crystal's structure and ground state.", "Without a U, r²SCAN can turn an insulating sulfide or selenide with moments into a metal, as r²SCAN did GaV₄S₈ in our tests, though most such metals had no gap in HSE06 either.", "r²SCAN can give a metal moments that are too large, or that the real one lacks, and can choose the wrong order."], "caution": "The crystal's structure or ground state is in some doubt; see the notes after the results.", "values": {"filled_shells": {"Mn 3d": {"electrons_per_atom": 5.3, "centre_eV": -3.34, "lower_mark_eV": -5.0, "upper_mark_eV": -1.5}, "Cr 3d": {"electrons_per_atom": 4.7, "centre_eV": -2.66, "lower_mark_eV": -5.8, "upper_mark_eV": -1.2}, "S 3p": {"electrons_per_atom": 4.8, "centre_eV": -3.67, "lower_mark_eV": -5.6, "upper_mark_eV": -1.6}}, "states_at_the_fermi_level_per_eV_per_atom": 0.14, "mean_states_per_eV_per_atom_in_ranges_from_the_fermi_level": {"−1.5 to 0 eV": 0.37, "−0.3 to 0 eV": 0.22, "0 to 0.3 eV": 0.12, "0 to 1.5 eV": 0.23}, "shares_at_the_fermi_level_percent": {"Cr 3d": 56, "S 3p": 33, "Mn 3d": 3, "the rest": 7}, "states_at_the_fermi_level_per_eV_per_atom_of_its_element": {"Mn 3d": 0.039, "Cr 3d": 0.24, "S 3p": 0.079}}, "structure": {"cell": {"a": 7.168, "c": 34.781}, "sites": [["Mn", "3a", 0, 0, 0], ["Mn", "3a", 0, 0, 0.1244], ["Mn", "3a", 0, 0, 0.4998], ["Cr", "3a", 0, 0, 0.3116], ["Cr", "3a", 0, 0, 0.6245], ["Cr", "3a", 0, 0, 0.8125], ["Cr", "9b", 0.1664, 0.8336, 0.3949], ["Cr", "9b", 0.1663, 0.8337, 0.8958], ["S", "3a", 0, 0, 0.1929], ["S", "3a", 0, 0, 0.4312], ["S", "3a", 0, 0, 0.6916], ["S", "3a", 0, 0, 0.932], ["S", "9b", 0.1515, 0.8485, 0.7684], ["S", "9b", 0.1527, 0.8473, 0.2691], ["S", "9b", 0.1812, 0.8188, 0.022], ["S", "9b", 0.1815, 0.8185, 0.5225]], "relaxed_in": "r²SCAN", "starting_structure": "a guess, made by putting other elements into another crystal's structure, and relaxing or resizing it with learned potentials"}, "ground_state": {"method": "r²SCAN", "program": "our DFT code", "energy_above_hull_meV_per_atom": 13, "magnetic_order": "ferrimagnetic", "kind_of_order_is_decided_in_this_method": false}, "notes_on_the_results": {"notes": ["Within 1.5 eV of the Fermi level the density of states, per eV and atom and averaged over about 0.1 eV, is highest (0.85) at the upper end of that range. Unaveraged, it is under 0.002, as in a gap or a very light band, from about +0.28 to +0.82 eV.", "The remaining notes are on the crystal's structure and ground state.", "The magnetic order is undecided, since the lowest states are too close to rank with confidence.", "The Cr ions lie on a symmetry axis and, by a rough count from the net moment, may have their d level partly filled, and no run started from a Jahn–Teller distortion that alternates from ion to ion. So r²SCAN could have missed a gap that needs such a distortion, or an order of the orbitals or charges.", "The ground state's Fermi level lies about 0.3 eV below a gap of about 0.6 eV, with 1 hole between them for every 28 atoms."]}, "run_times": {"this_property": ["Our DFT code, r²SCAN single point with density of states (28 atoms, 6×6×6 k-mesh, 11×11×11 k-mesh for the density of states, spin-polarised): 7.6 min on 16 vCPUs (AMD EPYC)."]}}